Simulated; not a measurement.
{"material": "Fd-3m ZrW₂(110) on F-43m BN(110)", "family": "metals on semiconductors and insulators", "design": {"substrate": "BN F-43m", "film": "ZrW2", "fit": 1}, "method": "One abrupt interface between two stoichiometric slabs in vacuum, at 0 K, with the film strained to the substrate. Indices are on the axes of each space group's standard setting. Each crystal was relaxed beforehand in r²SCAN+rVV10 in VASP. The learned potential PET-MAD ranked its faces and endings, and with D3 chose the arrangement, and but for magnetic metals and some other magnets set the film's thinning and inner displacements and each slab's far face, which DFT holds as they are. r²SCAN+rVV10 in our DFT code (PAW, 480 eV, dipole correction) relaxed up to 6 Å on each side of the interface, and the same atoms of each slab alone, for up to three pairs of endings. The values are those of the pair with the highest work of separation less the cost of its two cuts, which is the potential's less what the bare slabs gain in DFT. Band edges are those of the unstrained bulk crystals in HSE06, plus any spin–orbit shift from r²SCAN in VASP, lined up by the atoms' potentials in each slab's middle, and followed to the interface along any field there.", "check_against_measurements": {"summary": "The barriers were compared with published measurements on 249 pairs, whatever face was measured and with a pair's two barriers related by its measured gap, and were 0.45 eV off for electrons and 0.53 for holes (root mean square), with the largest misses on wide gaps. Their differences between two substrates under one metal beat predicting none, though for electrons only narrowly without the gaps of over 5 eV, but those between two metals on one substrate didn't: they were 0.44 eV off against 0.38, though 70% of those measured at 0.2 eV or more had the right sign. The works were compared with those of 62 pairs, mostly from liquid drops on ceramics or glass and then raised by 28% (the median by which the solid metals' calculated surface energies exceed their liquids' measured surface tensions), and were 0.76 J/m² too high on average, most of all on nitrides, SiC and diamond, and their differences were worse than predicting none (1.04 against 0.54 J/m²). The dipole is unchecked. Where two metals' barriers were calculated to differ by 0.65 eV or more, the measured difference was typically a third of that, so a ranking of metals is the calculation's, and may not hold in real contacts. The 25 electron barriers that were calculated at 0.6 eV or less, with 1.5 eV or more for holes, were 0.5 eV too low on average. About a fifth of the library was added after this comparison: most of its magnets, ordered alloys and semimetals, every crystal of over 24 atoms, and those with Pr, Nd or a noble gas. Eleven electron barriers with those metals, seven of them Cr's, were then 0.77 eV off, or 0.43 without Cr on BN, which was 2.2 eV too low. Three more were stopped unfinished.", "properties": {"electron barrier": {"bar": "missed, with an error in a change of substrate of 0.63 eV, against a bar of 0.40 and 1.31 for predicting no change", "least_change_taken_as_resolved": "0.65 eV"}, "hole barrier": {"bar": "missed, with an error in a change of substrate of 0.80 eV, against a bar of 0.40 and 1.71 for predicting no change", "least_change_taken_as_resolved": "0.8 eV"}}, "failed": {"a barrier's change between two metals on one substrate": "an error of 0.44 eV, against a bar of 0.40 and 0.38 for predicting no change", "work of separation": "an error in a change of 1.04 J/m², against a bar of 0.45 and 0.54 for predicting no change"}}, "known_limit": "Against measurements of liquid metals on crystals with a gap, this method's works of separation did worse than predicting no change. They are those of ideal, clean faces, and can be many times the measured ones, above all on diamond, SiC and nitrides. Our DFT code often warns that a k-mesh, which is shifted off Γ, lacks the crystal's symmetry. For 107 bulk crystals with that warning, the HSE06 gaps were within 0.1 eV of VASP's. Its effect on the slabs is untested.", "warnings": ["Nothing tests how far the two crystals would react in time, or whether this interface could be grown. Other faces, endings or oxygen contents can give very different values."], "substrate": {"formula": "BN", "space_group": "F-43m", "lattice_lengths_A": [3.611, 3.611, 3.611], "face": "(110)", "cells_in_the_ending": 1, "outer_planes_before_relaxing": "BN, BN at 1.3 Å, BN at 2.6 Å", "on_the_relaxed_bare_face": "each element's outermost atom lies at a depth of 0.0 Å for N and 0.2 Å for B", "hse06_gap_eV": 5.79, "r2scan_rvv10_gap_without_spin_orbit_coupling_eV": 4.96, "spin_orbit_coupling_included": false, "bare_ionisation_energy_eV": 7.94, "bare_electron_affinity_eV": 2.15}, "film": {"formula": "ZrW2", "space_group": "Fd-3m", "lattice_lengths_A": [7.607, 7.607, 7.607], "face": "(110)", "cells_in_the_ending": 1, "outer_planes_before_relaxing": "Zr₂W₂, W₂ at 1.3 Å, Zr₂W₂ at 2.7 Å", "on_the_relaxed_bare_face": "each element's outermost atom lies at a depth of 0.0 Å for W and 0.0 Å for Zr", "note": "The lattice lengths are the unstrained crystal's, and the bare levels the strained film's.", "bare_work_function_eV": 4.03}, "fit": "2 cells of ZrW₂(110) on 9 of BN(110), with [001] along [1-1-4], in 83.0 Å² and 258 atoms; the film is strained by +0.7% and +0.7% in the plane and −0.5% along its normal", "values": {"electron_barrier_eV": 3.03, "hole_barrier_eV": 2.76, "work_of_separation_J_per_m2": 2.78, "shortest_distance_across_A": 2.05, "interface_dipole_eV": -1.15}, "standard_errors": {}, "definitions": {"electron_barrier_eV": "The substrate's conduction edge less the Fermi level.", "hole_barrier_eV": "The Fermi level less the substrate's valence edge.", "work_of_separation_J_per_m2": "The energy to part the interface into two relaxed slabs, with the film still strained.", "shortest_distance_across_A": "The shortest distance between an atom of the substrate and one of the film.", "interface_dipole_eV": "How far joining raises the film's levels against the substrate's, from where a common vacuum level puts them."}, "search": ["the learned potential PET-MAD, with D3's dispersion, relaxed 32 placings of 3 pairs of endings, and has a work of separation of 2.65 J/m² for this one", "BN ends, before relaxing and in one cell of its face, in BN, BN at 1.3 Å, BN at 2.6 Å", "ZrW₂ ends, before relaxing and in one cell of its face, in Zr₂W₂, W₂ at 1.3 Å, Zr₂W₂ at 2.7 Å"], "other_endings": ["in the same DFT with ZrW₂ ending in W, Zr₂W₂ at 1.3 Å, W₂ at 2.7 Å (the cut goes through a plane of W₂, and leaves it partly filled, with W), which ranks 0.59 J/m² behind: electron barrier 3.02 eV, hole barrier 2.77 eV, dipole −1.03 eV and work of separation 2.22 J/m², with a bare work function of 4.13 eV for ZrW₂ and W–N nearest across (its joined cell's furthest atom, of W, moved 1.43 Å; less sure, for a rearranged joined cell)", "in the same DFT with ZrW₂ ending in W₂, Zr₂W₂ at 1.3 Å, W₂ at 2.7 Å, which ranks 0.80 J/m² behind: electron barrier 2.98 eV, hole barrier 2.81 eV, dipole −1.40 eV and work of separation 2.02 J/m², with a bare work function of 3.74 eV for ZrW₂ and W–N nearest across (its joined cell's furthest atom, of W, moved 0.76 Å)"], "bonding": "shortest distance across 2.05 Å (W–N, the film's atom first); contacts within 1.17 times their covalent radii and 0.7 Å of both atoms' shortest: W–N 6.0 per nm² at 2.05–2.71 Å, Zr–N 6.0 per nm² at 2.13–2.68 Å, W–B 9.6 per nm² at 2.35–2.75 Å, Zr–B 8.4 per nm² at 2.44–2.79 Å", "structure": {"cell_A": [[2.553, 7.221, 0.0], [-10.212, 3.611, 0.0], [0.0, 0.0, 40.32]], "symbols": "B N B N B N B N B N B N B N B N B N B N B N B N B N B N B N B N B N B N B N B N B N B N B N B N B N B N B N B N B N B N B N B N B N B N B N B N B N B N B N B N B N B N B N B N B N B N B N B N B N B N B N B N B N B N B N B N B N B N B N B N B N B N B N B N B N B N B N B N B N B N B N B N B N B N B N B N B N B N B N B N B N B N B N B N B N B N B N B N B N B N B N B N B N B N B N B N B N B N B N W W Zr Zr W W W W Zr Zr W W W W Zr Zr W W W W Zr Zr W W W W Zr Zr W W W W Zr Zr W W W W Zr Zr W W W W Zr Zr W W W W Zr Zr W W W W Zr Zr W W", "substrate_atoms": 198, "positions_from_the_learned_potential_A": [[-7.66, 7.03, 7.15], [-6.38, 6.38, 6.93], [-6.38, 5.41, 8.16], [-7.66, 4.53, 8.17], [-7.66, 3.61, 9.5], [-6.38, 6.32, 9.48], [-6.38, 5.42, 10.75], [-7.66, 4.51, 10.75], [-7.66, 7.22, 12.03], [-6.38, 6.32, 12.03], [-6.38, 5.42, 13.3], [-7.66, 4.51, 13.3], [-7.66, 3.61, 14.58], [-6.38, 6.32, 14.58], [-6.38, 5.42, 15.86], [-7.66, 4.51, 15.86], [-7.66, 3.6, 17.09], [-6.39, 6.32, 17.12], [-6.39, 5.42, 18.43], [-7.67, 4.53, 18.4], [-7.67, 3.45, 19.43], [-6.43, 6.35, 19.63], [-7.66, 10.64, 7.15], [-6.38, 9.99, 6.93], [-6.38, 9.02, 8.16], [-7.66, 8.14, 8.17], [-7.66, 7.22, 9.5], [-6.38, 9.93, 9.48], [-6.38, 9.03, 10.75], [-7.66, 8.12, 10.75], [-10.21, 3.61, 12.03], [-6.38, 9.93, 12.03], [-6.38, 9.03, 13.3], [-7.66, 8.12, 13.3], [-7.66, 7.22, 14.58], [-6.38, 9.93, 14.58], [-6.38, 9.03, 15.86], [-7.66, 8.12, 15.86], [-7.65, 7.22, 17.1], [-6.38, 9.93, 17.12], [-6.38, 9.0, 18.36], [-7.66, 8.15, 18.37], [-7.65, 7.2, 19.58], [-6.36, 9.9, 19.67], [-5.11, 7.03, 7.15], [-3.83, 6.38, 6.93], [-3.83, 5.41, 8.16], [-5.11, 4.53, 8.17], [-5.11, 3.61, 9.5], [-3.83, 6.32, 9.48], [-3.83, 5.42, 10.75], [-5.11, 4.51, 10.75], [-5.11, 7.22, 12.03], [-3.83, 6.32, 12.03], [-3.83, 5.42, 13.3], [-5.11, 4.51, 13.3], [-5.11, 3.61, 14.58], [-3.83, 6.32, 14.58], [-3.83, 5.42, 15.86], [-5.11, 4.51, 15.86], [-5.11, 3.62, 17.13], [-3.83, 6.32, 17.14], [-3.85, 5.43, 18.42], [-5.11, 4.54, 18.42], [-5.1, 3.56, 19.63], [-3.86, 6.34, 19.71], [-7.66, 3.42, 7.15], [-6.38, 2.76, 6.93], [-3.83, 9.02, 8.16], [-5.11, 8.14, 8.17], [-5.11, 7.22, 9.5], [-6.38, 2.71, 9.48], [-3.83, 9.03, 10.75], [-5.11, 8.12, 10.75], [-7.66, 3.61, 12.03], [-6.38, 2.71, 12.03], [-3.83, 9.03, 13.3], [-5.11, 8.12, 13.3], [-5.11, 7.22, 14.58], [-6.38, 2.71, 14.58], [-3.83, 9.03, 15.86], [-5.11, 8.12, 15.86], [-5.1, 7.22, 17.12], [-6.38, 2.71, 17.13], [-3.83, 9.01, 18.41], [-5.11, 8.13, 18.4], [-5.17, 7.16, 19.66], [-6.39, 2.76, 19.65], [-2.55, 7.03, 7.15], [-1.28, 6.38, 6.93], [-1.28, 5.41, 8.16], [-2.55, 4.53, 8.17], [-2.55, 3.61, 9.5], [-1.28, 6.32, 9.48], [-1.28, 5.42, 10.75], [-2.55, 4.51, 10.75], [-2.55, 7.22, 12.03], [-1.28, 6.32, 12.03], [-1.28, 5.42, 13.3], [-2.55, 4.51, 13.3], [-2.55, 3.61, 14.58], [-1.28, 6.32, 14.58], [-1.28, 5.42, 15.86], [-2.55, 4.51, 15.86], [-2.56, 3.61, 17.11], [-1.27, 6.33, 17.13], [-1.28, 5.42, 18.41], [-2.55, 4.55, 18.41], [-2.53, 3.51, 19.5], [-1.29, 6.35, 19.61], [-5.11, 3.42, 7.15], [-3.83, 2.76, 6.93], [-3.83, 1.8, 8.16], [-2.55, 8.14, 8.17], [-2.55, 7.22, 9.5], [-3.83, 2.71, 9.48], [-3.83, 1.81, 10.75], [-2.55, 8.12, 10.75], [-5.11, 3.61, 12.03], [-3.83, 2.71, 12.03], [-3.83, 1.81, 13.3], [-2.55, 8.12, 13.3], [-2.55, 7.22, 14.58], [-3.83, 2.71, 14.58], [-3.83, 1.81, 15.86], [-2.55, 8.12, 15.86], [-2.55, 7.23, 17.13], [-3.83, 2.71, 17.15], [-3.83, 1.81, 18.45], [-2.55, 8.15, 18.44], [-2.57, 7.15, 19.63], [-3.79, 2.79, 19.71], [-0.0, 3.42, 7.15], [-8.94, 6.38, 6.93], [-8.94, 5.41, 8.16], [-0.0, 0.92, 8.17], [-7.66, 10.83, 9.5], [-8.94, 6.32, 9.48], [-8.94, 5.42, 10.75], [0.0, 0.9, 10.75], [0.0, 3.61, 12.03], [-8.94, 6.32, 12.03], [-8.94, 5.42, 13.3], [0.0, 0.9, 13.3], [-7.66, 10.83, 14.58], [-8.94, 6.32, 14.58], [-8.94, 5.42, 15.86], [0.0, 0.9, 15.86], [-7.66, 10.82, 17.11], [-8.94, 6.31, 17.12], [-8.94, 5.41, 18.39], [0.01, 0.9, 18.45], [-7.64, 10.69, 19.59], [-8.94, 6.37, 19.61], [-0.0, 7.03, 7.15], [1.28, 6.38, 6.93], [1.28, 5.41, 8.16], [-0.0, 4.53, 8.17], [0.0, 3.61, 9.5], [1.28, 6.32, 9.48], [1.28, 5.42, 10.75], [0.0, 4.51, 10.75], [0.0, 7.22, 12.03], [1.28, 6.32, 12.03], [1.28, 5.42, 13.3], [0.0, 4.51, 13.3], [0.0, 3.61, 14.58], [1.28, 6.32, 14.58], [1.28, 5.42, 15.86], [0.0, 4.51, 15.86], [-0.0, 3.6, 17.1], [1.27, 6.33, 17.12], [1.28, 5.4, 18.36], [-0.0, 4.53, 18.41], [0.0, 3.5, 19.52], [1.29, 6.32, 19.59], [-2.55, 3.42, 7.15], [-1.28, 2.76, 6.93], [-1.28, 1.8, 8.16], [-2.55, 0.92, 8.17], [0.0, 7.22, 9.5], [-1.28, 2.71, 9.48], [-1.28, 1.81, 10.75], [0.0, 8.12, 10.75], [-2.55, 3.61, 12.03], [-1.28, 2.71, 12.03], [-1.28, 1.81, 13.3], [-2.55, 0.9, 13.3], [0.0, 7.22, 14.58], [-1.28, 2.71, 14.58], [-1.28, 1.81, 15.86], [-2.55, 0.9, 15.86], [-0.01, 7.23, 17.12], [-1.28, 2.7, 17.13], [-1.27, 1.79, 18.39], [-2.55, 0.93, 18.44], [0.0, 7.15, 19.65], [-1.26, 2.74, 19.62], [-4.49, 1.9, 33.38], [-5.82, 6.26, 33.39], [-3.56, 4.53, 32.21], [-6.76, 3.62, 32.21], [-1.33, 6.78, 32.33], [-3.88, 7.69, 32.33], [-0.69, 4.52, 30.93], [-4.52, 1.84, 30.93], [-4.84, 9.04, 29.62], [-2.93, 6.34, 29.62], [-5.16, 4.08, 29.58], [-2.61, 3.18, 29.58], [-4.53, 1.82, 28.25], [-0.7, 4.53, 28.25], [-3.57, 4.53, 26.91], [-1.65, 1.83, 26.91], [-1.33, 6.79, 26.91], [-3.89, 7.69, 26.91], [-0.69, 4.54, 25.55], [-4.52, 1.82, 25.57], [0.27, 7.23, 24.26], [-2.92, 6.35, 24.23], [-5.15, 4.08, 24.25], [-2.6, 3.2, 24.2], [-4.54, 1.79, 22.93], [-0.68, 4.54, 22.83], [-3.69, 4.59, 21.59], [-1.77, 1.85, 21.63], [-1.24, 6.82, 21.63], [-3.89, 7.6, 21.56], [-9.6, 3.7, 33.38], [-0.71, 4.45, 33.39], [-8.67, 6.34, 32.21], [-1.65, 1.82, 32.21], [-6.44, 8.59, 32.33], [1.23, 5.88, 32.33], [-5.8, 6.32, 30.93], [-9.62, 3.64, 30.93], [0.26, 7.24, 29.62], [-8.03, 8.14, 29.62], [-0.05, 2.27, 29.58], [-7.71, 4.98, 29.58], [-9.63, 3.63, 28.25], [-5.8, 6.34, 28.25], [-8.67, 6.34, 26.91], [-6.76, 3.63, 26.91], [-6.44, 8.59, 26.91], [1.22, 5.89, 26.91], [-5.8, 6.34, 25.58], [-9.63, 3.62, 25.55], [-4.87, 9.02, 24.24], [-8.01, 8.15, 24.26], [-0.06, 2.28, 24.19], [-7.72, 4.96, 24.24], [-9.64, 3.64, 22.83], [-5.76, 6.34, 22.93], [-8.59, 6.37, 21.76], [-6.63, 3.54, 21.74], [-6.43, 8.57, 21.54], [1.27, 5.89, 21.61]], "relaxed_positions_A": [[-7.66, 7.03, 7.15], [-6.38, 6.38, 6.93], [-6.38, 5.41, 8.16], [-7.66, 4.53, 8.17], [-7.66, 3.61, 9.5], [-6.38, 6.32, 9.48], [-6.38, 5.42, 10.75], [-7.66, 4.51, 10.75], [-7.66, 7.22, 12.03], [-6.38, 6.32, 12.03], [-6.38, 5.42, 13.3], [-7.66, 4.51, 13.3], [-7.66, 3.61, 14.58], [-6.38, 6.32, 14.58], [-6.38, 5.42, 15.86], [-7.66, 4.51, 15.86], [-7.66, 3.6, 17.11], [-6.39, 6.3, 17.13], [-6.39, 5.39, 18.45], [-7.67, 4.49, 18.42], [-7.69, 3.43, 19.49], [-6.43, 6.31, 19.68], [-7.66, 10.64, 7.15], [-6.38, 9.99, 6.93], [-6.38, 9.02, 8.16], [-7.66, 8.14, 8.17], [-7.66, 7.22, 9.5], [-6.38, 9.93, 9.48], [-6.38, 9.03, 10.75], [-7.66, 8.12, 10.75], [-10.21, 3.61, 12.03], [-6.38, 9.93, 12.03], [-6.38, 9.03, 13.3], [-7.66, 8.12, 13.3], [-7.66, 7.22, 14.58], [-6.38, 9.93, 14.58], [-6.38, 9.03, 15.86], [-7.66, 8.12, 15.86], [-7.66, 7.21, 17.12], [-6.38, 9.92, 17.11], [-6.38, 8.99, 18.38], [-7.66, 8.13, 18.38], [-7.63, 7.21, 19.6], [-6.38, 9.88, 19.64], [-5.11, 7.03, 7.15], [-3.83, 6.38, 6.93], [-3.83, 5.41, 8.16], [-5.11, 4.53, 8.17], [-5.11, 3.61, 9.5], [-3.83, 6.32, 9.48], [-3.83, 5.42, 10.75], [-5.11, 4.51, 10.75], [-5.11, 7.22, 12.03], [-3.83, 6.32, 12.03], [-3.83, 5.42, 13.3], [-5.11, 4.51, 13.3], [-5.11, 3.61, 14.58], [-3.83, 6.32, 14.58], [-3.83, 5.42, 15.86], [-5.11, 4.51, 15.86], [-5.11, 3.62, 17.14], [-3.83, 6.32, 17.15], [-3.85, 5.42, 18.44], [-5.11, 4.51, 18.44], [-5.08, 3.55, 19.69], [-3.85, 6.33, 19.74], [-7.66, 3.42, 7.15], [-6.38, 2.76, 6.93], [-3.83, 9.02, 8.16], [-5.11, 8.14, 8.17], [-5.11, 7.22, 9.5], [-6.38, 2.71, 9.48], [-3.83, 9.03, 10.75], [-5.11, 8.12, 10.75], [-7.66, 3.61, 12.03], [-6.38, 2.71, 12.03], [-3.83, 9.03, 13.3], [-5.11, 8.12, 13.3], [-5.11, 7.22, 14.58], [-6.38, 2.71, 14.58], [-3.83, 9.03, 15.86], [-5.11, 8.12, 15.86], [-5.11, 7.21, 17.13], [-6.39, 2.71, 17.14], [-3.84, 9.01, 18.43], [-5.11, 8.11, 18.41], [-5.17, 7.15, 19.68], [-6.39, 2.72, 19.74], [-2.55, 7.03, 7.15], [-1.28, 6.38, 6.93], [-1.28, 5.41, 8.16], [-2.55, 4.53, 8.17], [-2.55, 3.61, 9.5], [-1.28, 6.32, 9.48], [-1.28, 5.42, 10.75], [-2.55, 4.51, 10.75], [-2.55, 7.22, 12.03], [-1.28, 6.32, 12.03], [-1.28, 5.42, 13.3], [-2.55, 4.51, 13.3], [-2.55, 3.61, 14.58], [-1.28, 6.32, 14.58], [-1.28, 5.42, 15.86], [-2.55, 4.51, 15.86], [-2.55, 3.61, 17.12], [-1.28, 6.32, 17.14], [-1.27, 5.42, 18.43], [-2.55, 4.55, 18.42], [-2.52, 3.49, 19.48], [-1.28, 6.35, 19.63], [-5.11, 3.42, 7.15], [-3.83, 2.76, 6.93], [-3.83, 1.8, 8.16], [-2.55, 8.14, 8.17], [-2.55, 7.22, 9.5], [-3.83, 2.71, 9.48], [-3.83, 1.81, 10.75], [-2.55, 8.12, 10.75], [-5.11, 3.61, 12.03], [-3.83, 2.71, 12.03], [-3.83, 1.81, 13.3], [-2.55, 8.12, 13.3], [-2.55, 7.22, 14.58], [-3.83, 2.71, 14.58], [-3.83, 1.81, 15.86], [-2.55, 8.12, 15.86], [-2.55, 7.23, 17.14], [-3.83, 2.72, 17.15], [-3.82, 1.81, 18.45], [-2.55, 8.16, 18.44], [-2.55, 7.17, 19.65], [-3.77, 2.8, 19.74], [-0.0, 3.42, 7.15], [-8.94, 6.38, 6.93], [-8.94, 5.41, 8.16], [-0.0, 0.92, 8.17], [-7.66, 10.83, 9.5], [-8.94, 6.32, 9.48], [-8.94, 5.42, 10.75], [0.0, 0.9, 10.75], [0.0, 3.61, 12.03], [-8.94, 6.32, 12.03], [-8.94, 5.42, 13.3], [0.0, 0.9, 13.3], [-7.66, 10.83, 14.58], [-8.94, 6.32, 14.58], [-8.94, 5.42, 15.86], [0.0, 0.9, 15.86], [-7.66, 10.82, 17.12], [-8.94, 6.31, 17.13], [-8.93, 5.4, 18.43], [0.01, 0.9, 18.44], [-7.64, 10.7, 19.6], [-8.94, 6.37, 19.62], [-0.0, 7.03, 7.15], [1.28, 6.38, 6.93], [1.28, 5.41, 8.16], [-0.0, 4.53, 8.17], [0.0, 3.61, 9.5], [1.28, 6.32, 9.48], [1.28, 5.42, 10.75], [0.0, 4.51, 10.75], [0.0, 7.22, 12.03], [1.28, 6.32, 12.03], [1.28, 5.42, 13.3], [0.0, 4.51, 13.3], [0.0, 3.61, 14.58], [1.28, 6.32, 14.58], [1.28, 5.42, 15.86], [0.0, 4.51, 15.86], [-0.0, 3.6, 17.12], [1.28, 6.32, 17.12], [1.28, 5.39, 18.38], [-0.0, 4.53, 18.42], [0.01, 3.51, 19.54], [1.29, 6.31, 19.57], [-2.55, 3.42, 7.15], [-1.28, 2.76, 6.93], [-1.28, 1.8, 8.16], [-2.55, 0.92, 8.17], [0.0, 7.22, 9.5], [-1.28, 2.71, 9.48], [-1.28, 1.81, 10.75], [0.0, 8.12, 10.75], [-2.55, 3.61, 12.03], [-1.28, 2.71, 12.03], [-1.28, 1.81, 13.3], [-2.55, 0.9, 13.3], [0.0, 7.22, 14.58], [-1.28, 2.71, 14.58], [-1.28, 1.81, 15.86], [-2.55, 0.9, 15.86], [-0.0, 7.22, 17.13], [-1.28, 2.7, 17.12], [-1.26, 1.78, 18.4], [-2.55, 0.92, 18.43], [0.01, 7.16, 19.65], [-1.25, 2.73, 19.6], [-4.46, 2.02, 33.37], [-5.79, 6.38, 33.37], [-3.53, 4.66, 32.2], [-6.73, 3.75, 32.2], [-1.3, 6.91, 32.32], [-3.85, 7.81, 32.32], [-0.66, 4.64, 30.92], [-4.49, 1.96, 30.92], [-4.81, 9.17, 29.61], [-2.9, 6.46, 29.61], [-5.13, 4.2, 29.57], [-2.58, 3.3, 29.57], [-4.49, 1.95, 28.24], [-0.66, 4.66, 28.24], [-3.54, 4.66, 26.9], [-1.62, 1.95, 26.9], [-1.3, 6.91, 26.9], [-3.86, 7.82, 26.9], [-0.66, 4.65, 25.55], [-4.49, 1.94, 25.56], [0.3, 7.35, 24.24], [-2.89, 6.48, 24.2], [-5.12, 4.22, 24.23], [-2.58, 3.33, 24.19], [-4.51, 1.93, 22.94], [-0.69, 4.64, 22.84], [-3.64, 4.77, 21.55], [-1.73, 1.94, 21.61], [-1.22, 6.96, 21.67], [-3.85, 7.88, 21.49], [-9.57, 3.83, 33.37], [-0.68, 4.58, 33.37], [-8.64, 6.46, 32.2], [-1.62, 1.94, 32.2], [-6.41, 8.71, 32.32], [1.26, 6.01, 32.32], [-5.77, 6.45, 30.92], [-9.59, 3.77, 30.92], [0.29, 7.36, 29.61], [-8.0, 8.27, 29.61], [-0.02, 2.4, 29.57], [-7.68, 5.11, 29.57], [-9.6, 3.75, 28.24], [-5.77, 6.46, 28.24], [-8.64, 6.46, 26.9], [-6.73, 3.76, 26.9], [-6.41, 8.72, 26.9], [1.25, 6.01, 26.9], [-5.77, 6.48, 25.55], [-9.61, 3.75, 25.55], [-4.83, 9.16, 24.19], [-8.0, 8.28, 24.23], [-0.04, 2.39, 24.21], [-7.69, 5.09, 24.24], [-9.61, 3.74, 22.82], [-5.72, 6.51, 22.91], [-8.58, 6.46, 21.72], [-6.59, 3.77, 21.74], [-6.5, 8.68, 21.53], [1.26, 5.98, 21.6]], "largest_force_eV_per_A": 0.145}, "run_times": ["structure search with the learned potential PET-MAD and D3 (258 atoms): 885 s on 16 vCPUs (AMD EPYC).", "r²SCAN+rVV10 potentials and edges of a bulk crystal in our DFT code (2 atoms): 5 s on 16 vCPUs (AMD EPYC).", "HSE06 band edges of a bulk crystal in our DFT code (2 atoms): 6 s on 16 vCPUs (AMD EPYC).", "r²SCAN+rVV10 relaxation of a slab in our DFT code, 9 runs (60 to 258 atoms): 40 to 2,203 s each on 16 vCPUs (AMD EPYC, Intel Xeon).", "r²SCAN+rVV10 single point of a slab in our DFT code, 7 runs (60 to 258 atoms): 72 to 857 s each on 16 vCPUs (AMD EPYC, Intel Xeon)."]}